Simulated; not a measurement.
{"formula": "Pt3In8Ga", "space_group": "Pm-3m", "property": "plasma frequency and Fermi velocity", "method": {"name": "r²SCAN", "program": "The DFT code and BoltzTraP2 26.3.1", "known_error": "In our tests on 28 metals, its plasma frequencies missed the measured ones by 13% in the median and were mostly too high, most of all in the magnets Fe and FeSn, at 1.7 and 2.6 times the measured."}, "notes": ["BoltzTraP2 interpolated the bands from 1360 irreducible k-points. The sums over the Fermi surface are at 300 K, without spin–orbit coupling. The plasma frequency is Drude's, unscreened. All electrons are taken to have one mean free path λ, which isn't calculated. Correlations that make electrons heavier are left out."], "structure": {"cell": {"a": 6.447}, "sites": [["Pt", "3c", 0, 0.5, 0.5], ["In", "8g", 0.2545, 0.2545, 0.2545], ["Ga", "1a", 0, 0, 0]], "relaxed_in": "r²SCAN", "starting_structure": "a guess, made by putting other elements into another crystal's structure, and relaxing or resizing it with learned potentials"}, "values": {"plasma_frequency_eV": 5.94, "rms_fermi_velocity_1e5_m_per_s": 9.56, "resistivity_times_mean_free_path_1e-16_ohm_m2": 14.0}, "ground_state": {"method": "r²SCAN", "program": "dft", "energy_above_hull_meV_per_atom": 0, "magnetic_order": "none"}, "notes_on_the_results": {"notes": ["On their own k-mesh, these sums have 0.33 states per eV and atom at the Fermi level."]}, "run_times": {"this_property": ["r²SCAN single point with band energies, 2 runs (12 atoms, 256 k-points): 15 s (bands at 20 k-points) and 20 s (bands at 44 k-points) on 4 vCPUs (AMD EPYC).", "r²SCAN single point with band energies, 9 runs (12 atoms, 256 k-points): from 12 s (bands at 91 k-points) to 49 s (bands at 1,360 k-points) on 16 vCPUs (AMD EPYC), summing to 3.9 min.", "BoltzTraP2, band interpolation and Boltzmann transport, 6 runs (12 atoms, 9 bands): from 9 s (20 irreducible k-points) to 32 s (1,360 irreducible k-points) on 4 vCPUs (Intel Xeon), summing to 89 s.", "Together these used 71 vCPU-minutes."]}}